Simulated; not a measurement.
{"material": "Pnma LaAsTe(001) on Pm-3m Rb₃AuO(110)", "family": "junctions of semiconductors and insulators", "design": {"substrate": "Rb3AuO", "film": "LaAsTe", "fit": 1}, "method": "One abrupt interface between two stoichiometric slabs in vacuum, at 0 K, with the film strained to the substrate. Indices are on the axes of each space group's standard setting. Each crystal was relaxed beforehand in r²SCAN+rVV10 in VASP. The learned potential PET-MAD ranked its faces and endings, and with D3 chose the arrangement, and but for magnetic metals and some other magnets set the film's thinning and inner displacements and each slab's far face, which DFT holds as they are. r²SCAN+rVV10 in our DFT code (PAW, 480 eV, dipole correction) relaxed up to 6 Å on each side of the interface, and the same atoms of each slab alone, for up to three pairs of endings. The values are those of the pair with the highest work of separation less the cost of its two cuts, which is the potential's less what the bare slabs gain in DFT. Band edges are those of the unstrained bulk crystals in HSE06, plus any spin–orbit shift from r²SCAN in VASP, lined up by the atoms' potentials in each slab's middle, and followed to the interface along any field there.", "check_against_measurements": {"summary": "The valence offsets were compared with published measurements on 103 pairs, whatever face was measured, and the conduction offsets on 40, many of them derived from measured gaps. They were 0.91 and 0.93 eV off (root mean square). Half of the valence offsets were within 0.38 eV, but 19 missed by over 1 eV, and the worst by 3.9 eV. Sorted afterwards, those with a face that is said to be made neutral by a partly filled plane, or with a warning of a field, did no better than predicting no change, and those with a gap of over 6 eV were about 1.2 eV off. The work and the dipole are unchecked. About a fifth of the library was added after this comparison: most of its magnets, ordered alloys and semimetals, every crystal of over 24 atoms, and those with Pr, Nd or a noble gas.", "properties": {"valence offset": {"bar": "missed, with a mean error in a change of 0.92 eV, against a bar of 0.35 and 1.76 for predicting no change", "least_change_taken_as_resolved": "0.95 eV"}, "conduction offset": {"bar": "missed, with a mean error in a change of 0.70 eV, against a bar of 0.35 and 1.42 for predicting no change", "least_change_taken_as_resolved": "0.95 eV"}}}, "warnings": ["Spin–orbit coupling may close or invert LaAsTe's gap, which these edges don't allow for, so they may be out by a few tenths of an eV.", "Nothing tests how far the two crystals would react in time, or whether this interface could be grown. Other faces, endings or oxygen contents can give very different values."], "caution": "Some of these results are doubtful; see the notes after them.", "substrate": {"formula": "Rb3AuO", "space_group": "Pm-3m", "lattice_lengths_A": [5.462, 5.462, 5.462], "face": "(110)", "cells_in_the_ending": 1, "outer_planes_before_relaxing": "Rb, RbAuO at 1.9 Å (the cut goes through a plane of Rb₂, and leaves it partly filled, with Rb)", "on_the_relaxed_bare_face": "each element's outermost atom lies at a depth of 0.0 Å for Rb, 1.4 Å for O and 1.7 Å for Au", "hse06_gap_eV": 0.97, "r2scan_rvv10_gap_without_spin_orbit_coupling_eV": 0.21, "spin_orbit_coupling_included": true, "bare_ionisation_energy_eV": 1.96, "bare_electron_affinity_eV": 0.99}, "film": {"formula": "LaAsTe", "space_group": "Pnma", "lattice_lengths_A": [7.898, 4.183, 10.36], "face": "(001)", "cells_in_the_ending": 1, "outer_planes_before_relaxing": "LaTe, As at 1.2 Å, As at 2.0 Å", "on_the_relaxed_bare_face": "each element's outermost atom lies at a depth of 0.0 Å for Te, 0.5 Å for La and 1.2 Å for As", "note": "The lattice lengths are the unstrained crystal's, and the bare levels the strained film's.", "hse06_gap_eV": 0.46, "r2scan_rvv10_gap_without_spin_orbit_coupling_eV": 0.27, "spin_orbit_coupling_included": true, "bare_ionisation_energy_eV": 4.05, "bare_electron_affinity_eV": 3.6}, "fit": "4 cells of LaAsTe(001) on 3 of Rb₃AuO(110), with [100] along [1-10], in 126.6 Å² and 210 atoms; the film is strained by −2.1% and −2.2% in the plane and +1.9% along its normal", "values": {"valence_offset_eV": 0.73, "conduction_offset_eV": 0.21, "work_of_separation_J_per_m2": 1.24, "shortest_distance_across_A": 2.05, "interface_dipole_eV": 2.82, "alignment": "staggered (type II), with the lower conduction edge in Rb₃AuO and the higher valence edge in LaAsTe"}, "standard_errors": {"valence_offset_eV": 0.2, "conduction_offset_eV": 0.2, "interface_dipole_eV": 0.2}, "definitions": {"valence_offset_eV": "The film's valence edge less the substrate's.", "conduction_offset_eV": "The film's conduction edge less the substrate's.", "work_of_separation_J_per_m2": "The energy to part the interface into two relaxed slabs, with the film still strained.", "shortest_distance_across_A": "The shortest distance between an atom of the substrate and one of the film.", "interface_dipole_eV": "How far joining raises the film's levels against the substrate's, from where a common vacuum level puts them.", "standard_errors": "Rough allowances for tied endings, a field in a slab, charge in r²SCAN's bands or a semimetal's gap on the k-mesh. They aren't statistical, and leave out the method's own error."}, "search": ["the learned potential PET-MAD, with D3's dispersion, relaxed 32 placings, and has a work of separation of 1.37 J/m² for this one", "Rb₃AuO ends, before relaxing and in one cell of its face, in Rb, RbAuO at 1.9 Å (the cut goes through a plane of Rb₂, and leaves it partly filled, with Rb)", "LaAsTe ends, before relaxing and in one cell of its face, in LaTe, As at 1.2 Å, As at 2.0 Å"], "other_endings": [], "bonding": "shortest distance across 2.05 Å (La–O, the film's atom first); contacts within 1.17 times their covalent radii and 0.7 Å of both atoms' shortest: La–O 2.4 per nm² at 2.05–2.12 Å, Te–Rb 7.1 per nm² at 3.35–3.89 Å, As–Rb 2.4 per nm² at 3.40–3.44 Å, La–Rb 0.8 per nm² at 3.77 Å", "structure": {"cell_A": [[0.0, 7.725, 0.0], [-16.387, 0.0, 0.0], [0.0, 0.0, 64.0]], "symbols": "Rb Rb Au O Rb Rb Rb Au O Rb Rb Rb Au O Rb Rb Rb Au O Rb Rb Rb Au O Rb Rb Rb Au O Rb Rb Rb Au O Rb Rb Rb Au O Rb Rb Rb Au O Rb Rb Rb Au O Rb Rb Rb Au O Rb Rb Rb Au O Rb Rb Rb Au O Rb Rb Rb Au O Rb Rb Rb Au O Rb Rb Rb Au O Rb Rb Rb Au O Rb Rb Rb Au O Rb La Te As As Te La La Te As As Te La La Te As As Te La La Te As As Te La La Te As As Te La La Te As As Te La La Te As As Te La La Te As As Te La La Te As As Te La La Te As As Te La La Te As As Te La La Te As As Te La La Te As As Te La La Te As As Te La La Te As As Te La La Te As As Te La La Te As As Te La La Te As As Te La La Te As As Te La La Te As As Te La", "substrate_atoms": 90, "positions_from_the_learned_potential_A": [[-8.19, 2.15, 7.34], [-10.92, 7.26, 8.75], [-10.93, 3.55, 9.1], [-8.2, 0.12, 8.8], [-8.19, 5.57, 10.52], [-8.19, 1.66, 11.02], [-10.92, 3.86, 12.68], [-10.92, 0.0, 12.68], [-8.19, 3.86, 12.68], [-8.19, 1.93, 14.61], [-8.19, 5.79, 14.61], [-10.92, 0.0, 16.54], [-10.92, 3.86, 16.54], [-8.19, 0.0, 16.54], [-8.19, 5.79, 18.47], [-8.19, 1.93, 18.47], [-10.92, 3.86, 20.4], [-10.92, 0.0, 20.4], [-8.19, 3.86, 20.4], [-8.19, 1.93, 22.33], [-8.19, 5.79, 22.33], [-10.92, 0.0, 24.27], [-10.92, 3.86, 24.27], [-8.19, 0.0, 24.27], [-8.2, 5.93, 26.16], [-8.23, 1.92, 25.98], [-11.15, 3.89, 28.78], [-10.99, 0.29, 27.57], [-8.8, 4.7, 30.12], [-8.65, 7.43, 29.96], [-2.73, 2.15, 7.34], [-5.46, 7.26, 8.75], [-5.46, 3.55, 9.1], [-2.74, 0.12, 8.8], [-2.73, 5.57, 10.52], [-2.73, 1.66, 11.02], [-5.46, 3.86, 12.68], [-5.46, 0.0, 12.68], [-2.73, 3.86, 12.68], [-2.73, 1.93, 14.61], [-2.73, 5.79, 14.61], [-5.46, 0.0, 16.54], [-5.46, 3.86, 16.54], [-2.73, 0.0, 16.54], [-2.73, 5.79, 18.47], [-2.73, 1.93, 18.47], [-5.46, 3.86, 20.4], [-5.46, 0.0, 20.4], [-2.73, 3.86, 20.4], [-2.73, 1.93, 22.33], [-2.73, 5.79, 22.33], [-5.46, 0.0, 24.27], [-5.46, 3.86, 24.27], [-2.73, 0.0, 24.27], [-2.69, 5.93, 26.26], [-2.76, 1.92, 26.08], [-6.46, 3.47, 29.2], [-5.62, 0.12, 27.79], [-1.3, 4.97, 30.09], [-2.0, 7.53, 29.94], [-13.65, 2.15, 7.34], [-16.38, 7.26, 8.75], [-0.0, 3.55, 9.1], [-13.66, 0.12, 8.8], [-13.66, 5.57, 10.52], [-13.65, 1.66, 11.02], [0.0, 3.86, 12.68], [0.0, 0.0, 12.68], [-13.66, 3.86, 12.68], [-13.66, 1.93, 14.61], [-13.66, 5.79, 14.61], [0.0, 0.0, 16.54], [0.0, 3.86, 16.54], [-13.66, 0.0, 16.54], [-13.66, 5.79, 18.47], [-13.66, 1.93, 18.47], [0.0, 3.86, 20.4], [0.0, 0.0, 20.4], [-13.66, 3.86, 20.4], [-13.66, 1.93, 22.33], [-13.66, 5.79, 22.33], [0.0, 0.0, 24.27], [0.0, 3.86, 24.27], [-13.66, 0.0, 24.27], [-13.62, 5.98, 26.16], [-13.62, 1.99, 25.91], [-15.78, 3.85, 28.72], [-16.17, 0.37, 27.53], [-13.44, 4.78, 30.01], [-13.59, 7.53, 29.9], [-15.68, 1.28, 56.07], [-13.63, 3.49, 56.66], [-15.68, 5.98, 55.38], [-13.63, 7.28, 54.46], [-15.68, 2.12, 53.09], [-13.64, 4.52, 53.31], [-13.64, 0.59, 51.18], [-15.68, 5.85, 51.14], [-13.64, 3.43, 49.96], [-15.68, 2.02, 49.15], [-13.64, 7.32, 47.97], [-15.68, 4.85, 47.93], [-15.68, 0.99, 45.91], [-13.64, 3.46, 45.87], [-15.68, 5.88, 44.69], [-13.64, 7.29, 43.87], [-15.68, 1.99, 42.69], [-13.64, 4.46, 42.65], [-13.64, 0.59, 40.63], [-15.68, 5.85, 40.59], [-13.64, 3.43, 39.41], [-15.68, 2.02, 38.59], [-13.64, 7.32, 37.42], [-15.68, 4.85, 37.38], [-15.67, 0.97, 35.23], [-13.63, 3.4, 35.37], [-15.67, 5.86, 34.07], [-13.63, 7.2, 33.25], [-15.75, 1.84, 31.81], [-13.6, 4.22, 32.01], [-3.39, 1.28, 56.07], [-1.34, 3.49, 56.66], [-3.39, 5.98, 55.38], [-1.34, 7.28, 54.46], [-3.39, 2.12, 53.09], [-1.34, 4.52, 53.31], [-1.35, 0.59, 51.18], [-3.39, 5.85, 51.14], [-1.35, 3.43, 49.96], [-3.39, 2.02, 49.15], [-1.34, 7.32, 47.97], [-3.39, 4.85, 47.93], [-3.39, 0.99, 45.91], [-1.34, 3.46, 45.87], [-3.39, 5.88, 44.69], [-1.35, 7.29, 43.87], [-3.39, 1.99, 42.69], [-1.34, 4.46, 42.65], [-1.35, 0.59, 40.63], [-3.39, 5.85, 40.59], [-1.35, 3.43, 39.41], [-3.39, 2.02, 38.59], [-1.34, 7.32, 37.42], [-3.39, 4.85, 37.38], [-3.35, 0.96, 35.28], [-1.34, 3.4, 35.39], [-3.33, 5.93, 34.15], [-1.31, 7.26, 33.27], [-3.63, 2.1, 31.79], [-1.36, 4.33, 32.02], [-7.48, 1.28, 56.07], [-5.44, 3.49, 56.66], [-7.49, 5.98, 55.38], [-5.44, 7.28, 54.46], [-7.49, 2.12, 53.09], [-5.44, 4.52, 53.31], [-5.44, 0.59, 51.18], [-7.49, 5.85, 51.14], [-5.44, 3.43, 49.96], [-7.49, 2.02, 49.15], [-5.44, 7.32, 47.97], [-7.49, 4.85, 47.93], [-7.49, 0.99, 45.91], [-5.44, 3.46, 45.87], [-7.49, 5.88, 44.69], [-5.44, 7.29, 43.87], [-7.49, 1.99, 42.69], [-5.44, 4.46, 42.65], [-5.44, 0.59, 40.63], [-7.49, 5.85, 40.59], [-5.44, 3.43, 39.41], [-7.49, 2.02, 38.59], [-5.44, 7.32, 37.42], [-7.49, 4.85, 37.38], [-7.53, 0.97, 35.33], [-5.43, 3.28, 35.6], [-7.56, 5.94, 34.16], [-5.43, 7.31, 33.25], [-7.38, 1.93, 32.19], [-5.44, 4.34, 32.76], [-11.58, 1.28, 56.07], [-9.54, 3.49, 56.66], [-11.59, 5.98, 55.38], [-9.54, 7.28, 54.46], [-11.59, 2.12, 53.09], [-9.54, 4.52, 53.31], [-9.54, 0.59, 51.18], [-11.59, 5.85, 51.14], [-9.54, 3.43, 49.96], [-11.59, 2.02, 49.15], [-9.54, 7.32, 47.97], [-11.59, 4.85, 47.93], [-11.59, 0.99, 45.91], [-9.54, 3.46, 45.87], [-11.59, 5.88, 44.69], [-9.54, 7.29, 43.87], [-11.59, 1.99, 42.69], [-9.54, 4.46, 42.65], [-9.54, 0.59, 40.63], [-11.59, 5.85, 40.59], [-9.54, 3.43, 39.41], [-11.59, 2.02, 38.59], [-9.54, 7.32, 37.42], [-11.59, 4.85, 37.38], [-11.6, 0.96, 35.24], [-9.56, 3.41, 35.4], [-11.62, 5.84, 34.08], [-9.6, 7.24, 33.26], [-11.45, 1.85, 31.78], [-9.43, 4.3, 32.08]], "relaxed_positions_A": [[-8.19, 2.15, 7.34], [-10.92, 7.26, 8.75], [-10.93, 3.55, 9.1], [-8.2, 0.12, 8.8], [-8.19, 5.57, 10.52], [-8.19, 1.66, 11.02], [-10.92, 3.86, 12.68], [-10.92, 0.0, 12.68], [-8.19, 3.86, 12.68], [-8.19, 1.93, 14.61], [-8.19, 5.79, 14.61], [-10.92, 0.0, 16.54], [-10.92, 3.86, 16.54], [-8.19, 0.0, 16.54], [-8.19, 5.79, 18.47], [-8.19, 1.93, 18.47], [-10.92, 3.86, 20.4], [-10.92, 0.0, 20.4], [-8.19, 3.86, 20.4], [-8.19, 1.93, 22.33], [-8.19, 5.79, 22.33], [-10.92, 0.0, 24.27], [-10.92, 3.86, 24.27], [-8.19, 0.0, 24.27], [-8.21, 5.93, 26.19], [-8.22, 1.92, 25.99], [-11.16, 3.87, 28.76], [-10.99, 0.29, 27.55], [-8.82, 4.71, 30.06], [-8.69, 7.45, 29.97], [-2.73, 2.15, 7.34], [-5.46, 7.26, 8.75], [-5.46, 3.55, 9.1], [-2.74, 0.12, 8.8], [-2.73, 5.57, 10.52], [-2.73, 1.66, 11.02], [-5.46, 3.86, 12.68], [-5.46, 0.0, 12.68], [-2.73, 3.86, 12.68], [-2.73, 1.93, 14.61], [-2.73, 5.79, 14.61], [-5.46, 0.0, 16.54], [-5.46, 3.86, 16.54], [-2.73, 0.0, 16.54], [-2.73, 5.79, 18.47], [-2.73, 1.93, 18.47], [-5.46, 3.86, 20.4], [-5.46, 0.0, 20.4], [-2.73, 3.86, 20.4], [-2.73, 1.93, 22.33], [-2.73, 5.79, 22.33], [-5.46, 0.0, 24.27], [-5.46, 3.86, 24.27], [-2.73, 0.0, 24.27], [-2.69, 5.94, 26.28], [-2.78, 1.92, 26.11], [-6.48, 3.39, 29.21], [-5.61, 0.15, 27.7], [-1.31, 4.98, 30.02], [-1.91, 7.58, 29.94], [-13.65, 2.15, 7.34], [-16.38, 7.26, 8.75], [-0.0, 3.55, 9.1], [-13.66, 0.12, 8.8], [-13.66, 5.57, 10.52], [-13.65, 1.66, 11.02], [0.0, 3.86, 12.68], [0.0, 0.0, 12.68], [-13.66, 3.86, 12.68], [-13.66, 1.93, 14.61], [-13.66, 5.79, 14.61], [0.0, 0.0, 16.54], [0.0, 3.86, 16.54], [-13.66, 0.0, 16.54], [-13.66, 5.79, 18.47], [-13.66, 1.93, 18.47], [0.0, 3.86, 20.4], [0.0, 0.0, 20.4], [-13.66, 3.86, 20.4], [-13.66, 1.93, 22.33], [-13.66, 5.79, 22.33], [0.0, 0.0, 24.27], [0.0, 3.86, 24.27], [-13.66, 0.0, 24.27], [-13.63, 5.96, 26.18], [-13.61, 1.98, 25.93], [-15.79, 3.8, 28.7], [-16.17, 0.35, 27.48], [-13.47, 4.77, 29.93], [-13.63, 7.54, 29.88], [-15.67, 1.29, 56.06], [-13.63, 3.5, 56.64], [-15.68, 5.99, 55.37], [-13.63, 7.29, 54.44], [-15.68, 2.13, 53.07], [-13.63, 4.53, 53.29], [-13.63, 0.6, 51.17], [-15.68, 5.86, 51.13], [-13.63, 3.44, 49.95], [-15.68, 2.03, 49.13], [-13.63, 7.33, 47.95], [-15.68, 4.86, 47.91], [-15.68, 1.0, 45.89], [-13.63, 3.47, 45.85], [-15.68, 5.89, 44.67], [-13.63, 7.3, 43.85], [-15.68, 2.0, 42.68], [-13.63, 4.47, 42.63], [-13.63, 0.6, 40.62], [-15.68, 5.86, 40.57], [-13.63, 3.44, 39.4], [-15.68, 2.03, 38.58], [-13.63, 7.33, 37.4], [-15.68, 4.86, 37.36], [-15.67, 0.97, 35.26], [-13.63, 3.43, 35.34], [-15.66, 5.82, 34.08], [-13.63, 7.2, 33.27], [-15.75, 1.84, 31.81], [-13.59, 4.25, 31.96], [-3.38, 1.29, 56.06], [-1.34, 3.5, 56.64], [-3.39, 5.99, 55.37], [-1.34, 7.29, 54.44], [-3.39, 2.13, 53.07], [-1.34, 4.53, 53.29], [-1.34, 0.6, 51.17], [-3.39, 5.86, 51.13], [-1.34, 3.44, 49.95], [-3.39, 2.03, 49.13], [-1.34, 7.33, 47.95], [-3.39, 4.86, 47.91], [-3.39, 1.0, 45.89], [-1.34, 3.47, 45.85], [-3.39, 5.89, 44.67], [-1.34, 7.3, 43.85], [-3.39, 2.0, 42.68], [-1.34, 4.47, 42.63], [-1.34, 0.6, 40.62], [-3.39, 5.86, 40.57], [-1.34, 3.44, 39.4], [-3.39, 2.03, 38.58], [-1.34, 7.33, 37.4], [-3.39, 4.86, 37.36], [-3.35, 0.97, 35.29], [-1.34, 3.42, 35.36], [-3.31, 5.9, 34.16], [-1.31, 7.26, 33.29], [-3.61, 2.06, 31.81], [-1.37, 4.35, 31.97], [-7.48, 1.29, 56.06], [-5.44, 3.5, 56.64], [-7.49, 5.99, 55.37], [-5.44, 7.29, 54.44], [-7.49, 2.13, 53.07], [-5.44, 4.53, 53.29], [-5.44, 0.6, 51.17], [-7.49, 5.86, 51.13], [-5.44, 3.44, 49.95], [-7.49, 2.03, 49.13], [-5.44, 7.33, 47.95], [-7.49, 4.86, 47.91], [-7.49, 1.0, 45.89], [-5.44, 3.47, 45.85], [-7.49, 5.89, 44.67], [-5.44, 7.3, 43.85], [-7.49, 2.0, 42.68], [-5.44, 4.47, 42.63], [-5.44, 0.6, 40.62], [-7.49, 5.86, 40.57], [-5.44, 3.44, 39.4], [-7.49, 2.03, 38.58], [-5.44, 7.33, 37.4], [-7.49, 4.86, 37.36], [-7.53, 0.98, 35.35], [-5.43, 3.31, 35.55], [-7.55, 5.92, 34.18], [-5.45, 7.34, 33.26], [-7.38, 1.92, 32.21], [-5.44, 4.34, 32.71], [-11.58, 1.29, 56.06], [-9.53, 3.5, 56.64], [-11.59, 5.99, 55.37], [-9.54, 7.29, 54.44], [-11.58, 2.13, 53.07], [-9.54, 4.53, 53.29], [-9.54, 0.6, 51.17], [-11.58, 5.86, 51.13], [-9.54, 3.44, 49.95], [-11.58, 2.03, 49.13], [-9.54, 7.33, 47.95], [-11.58, 4.86, 47.91], [-11.58, 1.0, 45.89], [-9.54, 3.47, 45.85], [-11.58, 5.89, 44.67], [-9.54, 7.3, 43.85], [-11.58, 2.0, 42.68], [-9.54, 4.47, 42.63], [-9.54, 0.6, 40.62], [-11.58, 5.86, 40.57], [-9.54, 3.44, 39.4], [-11.58, 2.03, 38.58], [-9.54, 7.33, 37.4], [-11.58, 4.86, 37.36], [-11.6, 0.97, 35.26], [-9.55, 3.43, 35.37], [-11.61, 5.82, 34.08], [-9.58, 7.26, 33.29], [-11.43, 1.83, 31.75], [-9.42, 4.32, 32.05]], "largest_force_eV_per_A": 0.021}, "notes_on_the_results": {"warnings": ["Rb₃AuO's bare levels, and so the dipole, are those of its partly filled plane, and may be far from a real surface's. So may the line-up, where the crystals hardly bond.", "In r²SCAN's narrower gaps the two crystals' bands overlap, so charge that passes between them may make the offsets too small.", "The joined cell has rearranged, moving an atom of O in Rb₃AuO by 2.6 Å, and another search could end elsewhere.", "The crystals have begun to react or mix, and the values include that. These atoms have lost at least half of their shortest bonds to their own crystal, and are bonded to the other: 1 Rb of Rb₃AuO (from O to Te) and 1 O of Rb₃AuO (from Rb to La)."]}, "run_times": ["structure search with the learned potential PET-MAD and D3 (210 atoms): 225 s on 16 vCPUs (Intel Xeon).", "r²SCAN+rVV10 potentials and edges of a bulk crystal in our DFT code, 2 runs (5 to 12 atoms): 10 s each on 16 vCPUs (Intel Xeon).", "HSE06 band edges of a bulk crystal in our DFT code, 2 runs (5 to 12 atoms): 9 to 24 s each on 16 vCPUs (AMD EPYC).", "r²SCAN+rVV10 relaxation of a slab in our DFT code, 3 runs (90 to 210 atoms): 103 to 1,332 s each on 16 vCPUs (AMD EPYC, Intel Xeon).", "r²SCAN+rVV10 single point of a slab in our DFT code (210 atoms): 309 s on 60 vCPUs (Intel Xeon).", "r²SCAN+rVV10 single point of a slab in our DFT code, 2 runs (90 to 120 atoms): 147 to 262 s each on 16 vCPUs (Intel Xeon)."]}